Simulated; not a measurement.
{"material": "P-4m2 AlGaAs₂(100) [zincblende (110)] on P4/nmm BaHBr(101)", "family": "junctions of semiconductors and insulators", "design": {"substrate": "BaHBr", "film": "AlGaAs2", "fit": 1}, "method": "One abrupt interface between two stoichiometric slabs in vacuum, at 0 K, with the film strained to the substrate. Indices are on the axes of each space group's standard setting. Each crystal was relaxed beforehand in r²SCAN+rVV10 in VASP. The learned potential PET-MAD ranked its faces and endings, and with D3 chose the arrangement, and but for magnetic metals and some other magnets set the film's thinning and inner displacements and each slab's far face, which DFT holds as they are. r²SCAN+rVV10 in our DFT code (PAW, 480 eV, dipole correction) relaxed up to 6 Å on each side of the interface, and the same atoms of each slab alone, for up to three pairs of endings. The values are those of the pair with the highest work of separation less the cost of its two cuts, which is the potential's less what the bare slabs gain in DFT. Band edges are those of the unstrained bulk crystals in HSE06, plus any spin–orbit shift from r²SCAN in VASP, lined up by the atoms' potentials in each slab's middle, and followed to the interface along any field there.", "check_against_measurements": {"summary": "The valence offsets were compared with published measurements on 103 pairs, whatever face was measured, and the conduction offsets on 40, many of them derived from measured gaps. They were 0.91 and 0.93 eV off (root mean square). Half of the valence offsets were within 0.38 eV, but 19 missed by over 1 eV, and the worst by 3.9 eV. Sorted afterwards, those with a face that is said to be made neutral by a partly filled plane, or with a warning of a field, did no better than predicting no change, and those with a gap of over 6 eV were about 1.2 eV off. The work and the dipole are unchecked. About a fifth of the library was added after this comparison: most of its magnets, ordered alloys and semimetals, every crystal of over 24 atoms, and those with Pr, Nd or a noble gas.", "properties": {"valence offset": {"bar": "missed, with a mean error in a change of 0.92 eV, against a bar of 0.35 and 1.76 for predicting no change", "least_change_taken_as_resolved": "0.95 eV"}, "conduction offset": {"bar": "missed, with a mean error in a change of 0.70 eV, against a bar of 0.35 and 1.42 for predicting no change", "least_change_taken_as_resolved": "0.95 eV"}}}, "warnings": ["Under this face, AlGaAs₂'s ordered cell has planes with unlike shares of Ga and Al, where a random alloy's are alike. So its bare levels and the values belong to this ordering and ending, and needn't be the alloy's.", "AlGaAs₂ is a small ordered cell, which stands for a crystal whose mixed atoms are usually disordered. Its gap and band edges may differ from a random one's by a few tenths of an eV.", "Nothing tests how far the two crystals would react in time, or whether this interface could be grown. Other faces, endings or oxygen contents can give very different values."], "caution": "Some of these results are doubtful; see the notes after them.", "substrate": {"formula": "BaHBr", "space_group": "P4/nmm", "lattice_lengths_A": [4.518, 4.518, 7.338], "face": "(101)", "cells_in_the_ending": 1, "outer_planes_before_relaxing": "Br, H at 0.6 Å, Ba at 1.3 Å, Ba at 1.8 Å", "on_the_relaxed_bare_face": "each element's outermost atom lies at a depth of 0.0 Å for Br, 0.6 Å for H and 1.2 Å for Ba", "hse06_gap_eV": 4.08, "r2scan_rvv10_gap_without_spin_orbit_coupling_eV": 3.44, "spin_orbit_coupling_included": true, "bare_ionisation_energy_eV": 6.37, "bare_electron_affinity_eV": 2.29}, "film": {"formula": "AlGaAs2", "space_group": "P-4m2", "lattice_lengths_A": [3.996, 3.996, 5.672], "face": "(100)", "cells_in_the_ending": 1, "outer_planes_before_relaxing": "AlAs, GaAs at 2.0 Å", "on_the_relaxed_bare_face": "each element's outermost atom lies at a depth of 0.0 Å for As, 0.7 Å for Al and 2.1 Å for Ga", "note": "The lattice lengths are the unstrained crystal's, and the bare levels the strained film's.", "hse06_gap_eV": 1.75, "r2scan_rvv10_gap_without_spin_orbit_coupling_eV": 1.46, "spin_orbit_coupling_included": true, "bare_ionisation_energy_eV": 5.47, "bare_electron_affinity_eV": 3.72}, "fit": "5 cells of AlGaAs₂(100) on 3 of BaHBr(101), with [02-1] along [1-1-1], in 116.8 Å² and 210 atoms; the film is strained by +3.9% and −0.8% in the plane and −1.0% along its normal", "values": {"valence_offset_eV": 2.39, "conduction_offset_eV": 0.06, "work_of_separation_J_per_m2": 0.73, "shortest_distance_across_A": 1.72, "interface_dipole_eV": 1.49, "alignment": "between types I and II, as the two conduction edges are nearly level"}, "standard_errors": {}, "definitions": {"valence_offset_eV": "The film's valence edge less the substrate's.", "conduction_offset_eV": "The film's conduction edge less the substrate's.", "work_of_separation_J_per_m2": "The energy to part the interface into two relaxed slabs, with the film still strained.", "shortest_distance_across_A": "The shortest distance between an atom of the substrate and one of the film.", "interface_dipole_eV": "How far joining raises the film's levels against the substrate's, from where a common vacuum level puts them."}, "search": ["the learned potential PET-MAD, with D3's dispersion, relaxed 32 placings of 2 pairs of endings, and has a work of separation of 0.71 J/m² for this one", "BaHBr ends, before relaxing and in one cell of its face, in Br, H at 0.6 Å, Ba at 1.3 Å, Ba at 1.8 Å", "AlGaAs₂ ends, before relaxing and in one cell of its face, in AlAs, GaAs at 2.0 Å", "AlGaAs₂'s indices are on its ordered cell's axes, and its (100) is the (110) face of its parent zincblende"], "other_endings": ["in the same DFT with AlGaAs₂ ending in GaAs, AlAs at 2.0 Å, which ranks 0.15 J/m² behind: valence offset +2.24 eV, conduction offset −0.09 eV, dipole +1.44 eV and work of separation 0.58 J/m², with a bare ionisation energy of 5.58 eV for AlGaAs₂ and Ga–H nearest across (its joined cell's furthest atom, of Br, moved 4.11 Å; less sure, for a rearranged joined cell)"], "bonding": "shortest distance across 1.72 Å (Al–H, the film's atom first); contacts within 1.17 times their covalent radii and 0.7 Å of both atoms' shortest: Al–H 1.7 per nm² at 1.72–1.74 Å, Al–Br 2.6 per nm² at 2.47–2.59 Å, As–Ba 4.3 per nm² at 3.16–3.55 Å", "structure": {"cell_A": [[4.518, 8.618, 0.0], [-9.036, 8.618, 0.0], [0.0, 0.0, 56.0]], "symbols": "Br H Ba Ba H Br Br H Ba Ba H Br Br H Ba Ba H Br Br H Ba Ba H Br Br H Ba Ba H Br Br H Ba Ba H Br Br H Ba Ba H Br Br H Ba Ba H Br Br H Ba Ba H Br Br H Ba Ba H Br Br H Ba Ba H Br Br H Ba Ba H Br Br H Ba Ba H Br Br H Ba Ba H Br Br H Ba Ba H Br Ga As Al As Ga As Al As Ga As Al As Ga As Al As Ga As Al As Ga As Al As Ga As Al As Ga As Al As Ga As Al As Ga As Al As Ga As Al As Ga As Al As Ga As Al As Ga As Al As Ga As Al As Ga As Al As Ga As Al As Ga As Al As Ga As Al As Ga As Al As Ga As Al As Ga As Al As Ga As Al As Ga As Al As Ga As Al As Ga As Al As Ga As Al As Ga As Al As Ga As Al As Ga As Al As", "substrate_atoms": 90, "positions_from_the_learned_potential_A": [[-2.25, 11.78, 6.94], [-6.77, 6.65, 7.49], [-4.51, 13.9, 8.13], [-2.26, 9.0, 8.68], [-4.52, 16.4, 9.28], [-4.52, 11.07, 10.07], [-2.26, 14.25, 10.69], [-2.26, 8.93, 11.33], [-4.52, 16.35, 12.07], [-2.26, 11.35, 12.49], [-4.52, 10.13, 13.24], [-4.52, 13.46, 13.84], [-6.78, 7.98, 14.57], [-2.26, 11.31, 15.17], [-4.52, 10.1, 15.91], [-2.26, 13.71, 16.34], [-4.52, 12.5, 17.09], [-4.52, 15.83, 17.69], [-2.26, 10.35, 18.41], [-2.26, 13.68, 19.01], [-4.52, 12.47, 19.76], [-6.76, 7.47, 20.25], [-4.48, 14.88, 20.98], [-4.53, 9.56, 21.71], [-2.36, 12.69, 22.32], [-6.66, 7.46, 23.22], [-4.44, 14.9, 23.72], [-2.3, 9.67, 24.26], [-4.55, 10.32, 25.71], [2.14, 6.52, 25.62], [-6.77, 11.78, 6.94], [2.26, 6.65, 7.49], [0.01, 5.28, 8.13], [-6.78, 9.0, 8.68], [0.0, 7.78, 9.28], [0.0, 2.46, 10.07], [2.26, 5.63, 10.69], [-6.78, 8.93, 11.33], [0.0, 7.73, 12.07], [-6.78, 11.35, 12.49], [0.0, 1.51, 13.24], [-0.0, 4.85, 13.84], [2.26, 7.98, 14.57], [-6.78, 11.31, 15.17], [-0.0, 1.48, 15.91], [2.26, 5.1, 16.34], [-0.0, 3.88, 17.09], [-0.0, 7.21, 17.69], [-6.78, 10.35, 18.41], [2.26, 5.06, 19.01], [-0.0, 3.85, 19.76], [2.29, 7.5, 20.15], [0.0, 6.25, 20.8], [0.1, 0.95, 21.79], [-6.73, 12.76, 22.34], [2.36, 7.54, 22.75], [-0.0, 6.39, 23.38], [-6.7, 10.03, 24.22], [-8.4, 8.63, 25.66], [-1.71, 4.71, 25.42], [-2.25, 3.16, 6.94], [-2.25, 6.65, 7.49], [-4.51, 5.28, 8.13], [2.26, 9.0, 8.68], [-4.52, 7.78, 9.28], [0.0, 11.07, 10.07], [-2.26, 5.63, 10.69], [2.26, 8.93, 11.33], [-4.52, 7.73, 12.07], [-2.26, 2.73, 12.49], [-0.0, 10.13, 13.24], [-4.52, 4.85, 13.84], [-2.26, 7.98, 14.57], [-2.26, 2.7, 15.17], [0.0, 10.1, 15.91], [-2.26, 5.1, 16.34], [0.0, 12.5, 17.09], [-4.52, 7.21, 17.69], [2.26, 10.35, 18.41], [-2.26, 5.06, 19.01], [0.0, 12.47, 19.76], [-2.3, 7.46, 20.17], [-4.55, 6.22, 20.98], [-0.09, 9.56, 21.4], [-2.25, 4.04, 22.08], [-2.4, 7.38, 22.95], [-4.47, 5.93, 23.7], [2.07, 9.92, 24.02], [-0.04, 8.73, 24.2], [-0.35, 11.81, 25.33], [-5.51, 8.02, 48.38], [-1.51, 4.78, 49.06], [-2.15, 5.92, 46.97], [-4.61, 6.35, 46.87], [-5.33, 7.66, 44.89], [-1.47, 4.67, 44.92], [-2.16, 5.93, 42.93], [-4.62, 6.36, 42.93], [-5.32, 7.65, 40.95], [-1.46, 4.64, 40.95], [-2.16, 5.93, 38.97], [-4.62, 6.36, 38.97], [-5.32, 7.65, 36.99], [-1.46, 4.64, 36.99], [-2.16, 5.93, 35.01], [-4.62, 6.36, 35.01], [-5.32, 7.65, 33.03], [-1.46, 4.64, 33.03], [-2.16, 5.95, 31.09], [-4.62, 6.38, 31.04], [-5.33, 7.71, 29.05], [-1.44, 4.66, 29.15], [-2.27, 6.12, 27.39], [-4.66, 6.58, 26.97], [-2.8, 2.85, 48.38], [-7.83, 8.23, 49.06], [-8.48, 9.37, 46.97], [2.62, 9.8, 46.87], [1.9, 11.11, 44.89], [-7.79, 8.12, 44.92], [-8.49, 9.37, 42.93], [2.61, 9.81, 42.93], [1.9, 11.1, 40.95], [-7.78, 8.09, 40.95], [-8.49, 9.37, 38.97], [2.61, 9.81, 38.97], [1.9, 11.1, 36.99], [-7.78, 8.09, 36.99], [-8.49, 9.37, 35.01], [2.61, 9.81, 35.01], [1.9, 11.1, 33.03], [-7.78, 8.09, 33.03], [-8.5, 9.35, 31.04], [2.6, 9.8, 31.08], [-2.62, 2.53, 29.13], [-7.79, 8.06, 29.06], [-8.59, 9.43, 27.2], [2.56, 9.9, 27.17], [-4.61, 14.92, 48.38], [-0.61, 11.67, 49.06], [-1.25, 12.81, 46.97], [-3.7, 13.25, 46.87], [-4.42, 14.56, 44.89], [-0.56, 11.56, 44.92], [-1.26, 12.82, 42.93], [-3.71, 13.26, 42.93], [-4.42, 14.54, 40.95], [-0.56, 11.53, 40.95], [-1.26, 12.82, 38.97], [-3.71, 13.26, 38.97], [-4.42, 14.54, 36.99], [-0.56, 11.53, 36.99], [-1.26, 12.82, 35.01], [-3.71, 13.26, 35.01], [-4.42, 14.54, 33.03], [-0.56, 11.53, 33.03], [-1.28, 12.85, 31.08], [-3.73, 13.26, 31.03], [-4.39, 14.5, 28.97], [-0.56, 11.57, 29.12], [-1.33, 13.08, 27.36], [-3.71, 13.35, 26.84], [-1.9, 9.75, 48.38], [2.1, 6.5, 49.06], [1.46, 7.64, 46.97], [-0.99, 8.07, 46.87], [-1.71, 9.39, 44.89], [2.15, 6.39, 44.92], [1.45, 7.65, 42.93], [-1.0, 8.08, 42.93], [-1.71, 9.37, 40.95], [2.15, 6.36, 40.95], [1.45, 7.65, 38.97], [-1.0, 8.08, 38.97], [-1.71, 9.37, 36.99], [2.15, 6.36, 36.99], [1.45, 7.65, 35.01], [-1.0, 8.08, 35.01], [-1.71, 9.37, 33.03], [2.15, 6.36, 33.03], [1.44, 7.64, 31.09], [-1.01, 8.1, 31.06], [-1.72, 9.39, 29.07], [2.17, 6.31, 29.16], [1.31, 7.87, 27.51], [-1.07, 8.2, 27.04], [0.81, 4.58, 48.38], [-4.22, 9.95, 49.06], [-4.86, 11.09, 46.97], [-7.32, 11.52, 46.87], [1.0, 4.22, 44.89], [-4.18, 9.84, 44.92], [-4.87, 11.1, 42.93], [-7.33, 11.53, 42.93], [1.0, 4.2, 40.95], [-4.17, 9.81, 40.95], [-4.87, 11.1, 38.97], [-7.33, 11.53, 38.97], [1.0, 4.2, 36.99], [-4.17, 9.81, 36.99], [-4.87, 11.1, 35.01], [-7.33, 11.53, 35.01], [1.0, 4.2, 33.03], [-4.17, 9.81, 33.03], [-4.88, 11.11, 31.06], [-7.34, 11.51, 31.04], [1.02, 4.14, 29.01], [-4.16, 9.86, 29.07], [-4.9, 11.21, 27.15], [-7.36, 11.56, 26.93]], "relaxed_positions_A": [[-2.25, 11.78, 6.94], [-6.77, 6.65, 7.49], [-4.51, 13.9, 8.13], [-2.26, 9.0, 8.68], [-4.52, 16.4, 9.28], [-4.52, 11.07, 10.07], [-2.26, 14.25, 10.69], [-2.26, 8.93, 11.33], [-4.52, 16.35, 12.07], [-2.26, 11.35, 12.49], [-4.52, 10.13, 13.24], [-4.52, 13.46, 13.84], [-6.78, 7.98, 14.57], [-2.26, 11.31, 15.17], [-4.52, 10.1, 15.91], [-2.26, 13.71, 16.34], [-4.52, 12.5, 17.09], [-4.52, 15.83, 17.69], [-2.26, 10.35, 18.41], [-2.26, 13.68, 19.01], [-4.52, 12.47, 19.76], [-6.75, 7.46, 20.28], [-4.48, 14.89, 20.97], [-4.52, 9.57, 21.7], [-2.35, 12.69, 22.31], [-6.64, 7.46, 23.2], [-4.43, 14.9, 23.73], [-2.29, 9.66, 24.28], [-4.56, 10.33, 25.71], [2.17, 6.49, 25.63], [-6.77, 11.78, 6.94], [2.26, 6.65, 7.49], [0.01, 5.28, 8.13], [-6.78, 9.0, 8.68], [0.0, 7.78, 9.28], [0.0, 2.46, 10.07], [2.26, 5.63, 10.69], [-6.78, 8.93, 11.33], [0.0, 7.73, 12.07], [-6.78, 11.35, 12.49], [0.0, 1.51, 13.24], [0.0, 4.85, 13.84], [2.26, 7.98, 14.57], [-6.78, 11.31, 15.17], [0.0, 1.48, 15.91], [2.26, 5.1, 16.34], [0.0, 3.88, 17.09], [0.0, 7.21, 17.69], [-6.78, 10.35, 18.41], [2.26, 5.06, 19.01], [0.0, 3.85, 19.76], [2.3, 7.5, 20.17], [0.01, 6.25, 20.79], [0.11, 0.96, 21.77], [-6.72, 12.76, 22.34], [2.37, 7.54, 22.74], [0.02, 6.39, 23.39], [-6.69, 10.02, 24.21], [-8.42, 8.67, 25.64], [-1.69, 4.7, 25.43], [-2.25, 3.16, 6.94], [-2.25, 6.65, 7.49], [-4.51, 5.28, 8.13], [2.26, 9.0, 8.68], [-4.52, 7.78, 9.28], [0.0, 11.07, 10.07], [-2.26, 5.63, 10.69], [2.26, 8.93, 11.33], [-4.52, 7.73, 12.07], [-2.26, 2.73, 12.49], [0.0, 10.13, 13.24], [-4.52, 4.85, 13.84], [-2.26, 7.98, 14.57], [-2.26, 2.7, 15.17], [0.0, 10.1, 15.91], [-2.26, 5.1, 16.34], [0.0, 12.5, 17.09], [-4.52, 7.21, 17.69], [2.26, 10.35, 18.41], [-2.26, 5.06, 19.01], [0.0, 12.47, 19.76], [-2.3, 7.46, 20.19], [-4.54, 6.22, 20.98], [-0.09, 9.57, 21.4], [-2.25, 4.03, 22.08], [-2.4, 7.37, 22.95], [-4.46, 5.92, 23.7], [2.09, 9.92, 24.03], [-0.02, 8.72, 24.21], [-0.34, 11.79, 25.34], [-5.51, 8.03, 48.38], [-1.51, 4.79, 49.07], [-2.16, 5.93, 46.98], [-4.61, 6.36, 46.88], [-5.33, 7.67, 44.89], [-1.47, 4.68, 44.93], [-2.17, 5.94, 42.93], [-4.62, 6.37, 42.93], [-5.33, 7.66, 40.96], [-1.46, 4.65, 40.96], [-2.17, 5.94, 38.98], [-4.62, 6.37, 38.98], [-5.33, 7.66, 37.0], [-1.46, 4.65, 37.0], [-2.17, 5.94, 35.02], [-4.62, 6.37, 35.02], [-5.33, 7.66, 33.04], [-1.46, 4.65, 33.04], [-2.17, 5.96, 31.09], [-4.63, 6.39, 31.03], [-5.34, 7.71, 29.04], [-1.44, 4.65, 29.14], [-2.28, 6.11, 27.38], [-4.66, 6.58, 26.96], [-2.8, 2.86, 48.38], [-7.84, 8.23, 49.07], [-8.48, 9.38, 46.98], [2.62, 9.81, 46.88], [1.9, 11.12, 44.89], [-7.8, 8.12, 44.93], [-8.49, 9.38, 42.93], [2.61, 9.82, 42.93], [1.9, 11.11, 40.96], [-7.79, 8.1, 40.96], [-8.49, 9.38, 38.98], [2.61, 9.82, 38.98], [1.9, 11.11, 37.0], [-7.79, 8.1, 37.0], [-8.49, 9.38, 35.02], [2.61, 9.82, 35.02], [1.9, 11.11, 33.04], [-7.79, 8.1, 33.04], [-8.5, 9.36, 31.04], [2.59, 9.81, 31.07], [-2.63, 2.53, 29.12], [-7.79, 8.06, 29.05], [-8.61, 9.43, 27.19], [2.55, 9.9, 27.16], [-4.61, 14.93, 48.38], [-0.61, 11.68, 49.07], [-1.25, 12.82, 46.98], [-3.71, 13.25, 46.88], [-4.43, 14.57, 44.89], [-0.57, 11.57, 44.93], [-1.26, 12.83, 42.93], [-3.72, 13.26, 42.93], [-4.42, 14.55, 40.96], [-0.56, 11.54, 40.96], [-1.26, 12.83, 38.98], [-3.72, 13.26, 38.98], [-4.42, 14.55, 37.0], [-0.56, 11.54, 37.0], [-1.26, 12.83, 35.02], [-3.72, 13.26, 35.02], [-4.42, 14.55, 33.04], [-0.56, 11.54, 33.04], [-1.28, 12.85, 31.08], [-3.73, 13.28, 31.03], [-4.4, 14.5, 28.97], [-0.56, 11.57, 29.11], [-1.33, 13.08, 27.35], [-3.71, 13.35, 26.84], [-1.9, 9.76, 48.38], [2.1, 6.51, 49.07], [1.46, 7.65, 46.98], [-1.0, 8.08, 46.88], [-1.72, 9.4, 44.89], [2.14, 6.4, 44.93], [1.45, 7.66, 42.93], [-1.01, 8.09, 42.93], [-1.71, 9.38, 40.96], [2.15, 6.37, 40.96], [1.45, 7.66, 38.98], [-1.01, 8.09, 38.98], [-1.71, 9.38, 37.0], [2.15, 6.37, 37.0], [1.45, 7.66, 35.02], [-1.01, 8.09, 35.02], [-1.71, 9.38, 33.04], [2.15, 6.37, 33.04], [1.44, 7.65, 31.09], [-1.01, 8.12, 31.05], [-1.74, 9.4, 29.06], [2.16, 6.31, 29.16], [1.31, 7.86, 27.5], [-1.07, 8.18, 27.03], [0.81, 4.59, 48.38], [-4.22, 9.96, 49.07], [-4.87, 11.1, 46.98], [-7.32, 11.53, 46.88], [0.99, 4.23, 44.89], [-4.18, 9.85, 44.93], [-4.88, 11.11, 42.93], [-7.33, 11.54, 42.93], [1.0, 4.21, 40.96], [-4.18, 9.82, 40.96], [-4.88, 11.11, 38.98], [-7.33, 11.54, 38.98], [1.0, 4.21, 37.0], [-4.18, 9.82, 37.0], [-4.88, 11.11, 35.02], [-7.33, 11.54, 35.02], [1.0, 4.21, 33.04], [-4.18, 9.82, 33.04], [-4.89, 11.11, 31.06], [-7.35, 11.52, 31.04], [1.01, 4.15, 29.0], [-4.17, 9.86, 29.06], [-4.91, 11.21, 27.14], [-7.37, 11.57, 26.9]], "largest_force_eV_per_A": 0.035}, "notes_on_the_results": {"warnings": ["The joined cell has rearranged, moving an atom of Br in BaHBr by 3.9 Å, and another search could end elsewhere."]}, "run_times": ["structure search with the learned potential PET-MAD and D3 (210 atoms): 679 s on 16 vCPUs (AMD EPYC).", "r²SCAN+rVV10 potentials and edges of a bulk crystal in our DFT code, 2 runs (4 to 6 atoms): 4 to 7 s each on 16 vCPUs (AMD EPYC, Intel Xeon).", "HSE06 band edges of a bulk crystal in our DFT code, 2 runs (4 to 6 atoms): 5 to 9 s each on 16 vCPUs (AMD EPYC).", "r²SCAN+rVV10 relaxation of a slab in our DFT code, 5 runs (90 to 210 atoms): 66 to 497 s each on 16 vCPUs (AMD EPYC).", "r²SCAN+rVV10 single point of a slab in our DFT code, 5 runs (90 to 210 atoms): 28 to 444 s each on 16 vCPUs (AMD EPYC, Intel Xeon)."]}